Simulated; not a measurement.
{"material": "P2₁/m TiS₃(10-1) on F-43m ZnS(110)", "family": "junctions of semiconductors and insulators", "design": {"substrate": "ZnS", "film": "TiS3", "fit": 1}, "method": "One abrupt interface between two stoichiometric slabs in vacuum, at 0 K, with the film strained to the substrate. Indices are on the axes of each space group's standard setting. Each crystal was relaxed beforehand in r²SCAN+rVV10 in VASP. The learned potential PET-MAD ranked its faces and endings, and with D3 chose the arrangement, and but for magnetic metals and some other magnets set the film's thinning and inner displacements and each slab's far face, which DFT holds as they are. r²SCAN+rVV10 in our DFT code (PAW, 480 eV, dipole correction) relaxed up to 6 Å on each side of the interface, and the same atoms of each slab alone, for up to three pairs of endings. The values are those of the pair with the highest work of separation less the cost of its two cuts, which is the potential's less what the bare slabs gain in DFT. Band edges are those of the unstrained bulk crystals in HSE06, plus any spin–orbit shift from r²SCAN in VASP, lined up by the atoms' potentials in each slab's middle, and followed to the interface along any field there.", "check_against_measurements": {"summary": "The valence offsets were compared with published measurements on 103 pairs, whatever face was measured, and the conduction offsets on 40, many of them derived from measured gaps. They were 0.91 and 0.93 eV off (root mean square). Half of the valence offsets were within 0.38 eV, but 19 missed by over 1 eV, and the worst by 3.9 eV. Sorted afterwards, those with a face that is said to be made neutral by a partly filled plane, or with a warning of a field, did no better than predicting no change, and those with a gap of over 6 eV were about 1.2 eV off. The work and the dipole are unchecked. About a fifth of the library was added after this comparison: most of its magnets, ordered alloys and semimetals, every crystal of over 24 atoms, and those with Pr, Nd or a noble gas.", "properties": {"valence offset": {"bar": "missed, with a mean error in a change of 0.92 eV, against a bar of 0.35 and 1.76 for predicting no change", "least_change_taken_as_resolved": "0.95 eV"}, "conduction offset": {"bar": "missed, with a mean error in a change of 0.70 eV, against a bar of 0.35 and 1.42 for predicting no change", "least_change_taken_as_resolved": "0.95 eV"}}}, "known_limit": "Our DFT code often warns that a k-mesh, which is shifted off Γ, lacks the crystal's symmetry. For 107 bulk crystals with that warning, the HSE06 gaps were within 0.1 eV of VASP's. Its effect on the slabs is untested.", "warnings": ["Nothing tests how far the two crystals would react in time, or whether this interface could be grown. Other faces, endings or oxygen contents can give very different values."], "substrate": {"formula": "ZnS", "space_group": "F-43m", "lattice_lengths_A": [5.37, 5.37, 5.37], "face": "(110)", "cells_in_the_ending": 1, "outer_planes_before_relaxing": "ZnS, ZnS at 1.9 Å", "on_the_relaxed_bare_face": "each element's outermost atom lies at a depth of 0.0 Å for S and 0.6 Å for Zn", "hse06_gap_eV": 3.4, "r2scan_rvv10_gap_without_spin_orbit_coupling_eV": 2.7, "spin_orbit_coupling_included": true, "bare_ionisation_energy_eV": 6.79, "bare_electron_affinity_eV": 3.39}, "film": {"formula": "TiS3", "space_group": "P2_1/m", "lattice_lengths_A": [4.988, 3.403, 8.81], "face": "(10-1)", "cells_in_the_ending": 1, "outer_planes_before_relaxing": "S, S₂ at 0.4 Å, Ti at 0.7 Å, Ti at 1.9 Å", "on_the_relaxed_bare_face": "each element's outermost atom lies at a depth of 0.0 Å for S and 0.9 Å for Ti", "note": "The lattice lengths are the unstrained crystal's, and the bare levels the strained film's.", "hse06_gap_eV": 1.09, "r2scan_rvv10_gap_without_spin_orbit_coupling_eV": 0.49, "spin_orbit_coupling_included": false, "bare_ionisation_energy_eV": 5.65, "bare_electron_affinity_eV": 4.56}, "fit": "2 cells of TiS₃(10-1) on 3 of ZnS(110), with [010] along [1-1-2], in 61.2 Å² and 140 atoms; the film is strained by −2.6% and −3.4% in the plane and +2.3% along its normal", "values": {"valence_offset_eV": 1.18, "conduction_offset_eV": -1.14, "work_of_separation_J_per_m2": 0.29, "shortest_distance_across_A": 3.17, "interface_dipole_eV": 0.03, "alignment": "straddling (type I), with the lower conduction edge in TiS₃ and the higher valence edge in TiS₃"}, "standard_errors": {}, "definitions": {"valence_offset_eV": "The film's valence edge less the substrate's.", "conduction_offset_eV": "The film's conduction edge less the substrate's.", "work_of_separation_J_per_m2": "The energy to part the interface into two relaxed slabs, with the film still strained.", "shortest_distance_across_A": "The shortest distance between an atom of the substrate and one of the film.", "interface_dipole_eV": "How far joining raises the film's levels against the substrate's, from where a common vacuum level puts them."}, "search": ["the learned potential PET-MAD, with D3's dispersion, relaxed 32 placings, and has a work of separation of 0.32 J/m² for this one", "ZnS ends, before relaxing and in one cell of its face, in ZnS, ZnS at 1.9 Å", "TiS₃ ends, before relaxing and in one cell of its face, in S, S₂ at 0.4 Å, Ti at 0.7 Å, Ti at 1.9 Å"], "other_endings": [], "bonding": "shortest distance across 3.17 Å (S–Zn, the film's atom first); contacts within 1.17 times their covalent radii and 0.7 Å of both atoms' shortest: none", "structure": {"cell_A": [[3.798, 5.37, 0.0], [-7.595, 5.37, 0.0], [0.0, 0.0, 56.0]], "symbols": "Zn S Zn S Zn S Zn S Zn S Zn S Zn S Zn S Zn S Zn S Zn S Zn S Zn S Zn S Zn S Zn S Zn S Zn S Zn S Zn S Zn S Zn S Zn S Zn S Zn S Zn S Zn S Zn S Zn S Zn S S S S Ti Ti S S S S S S Ti Ti S S S S S S Ti Ti S S S S S S Ti Ti S S S S S S Ti Ti S S S S S S Ti Ti S S S S S S Ti Ti S S S S S S Ti Ti S S S S S S Ti Ti S S S S S S Ti Ti S S S", "substrate_atoms": 60, "positions_from_the_learned_potential_A": [[-1.9, 8.44, 7.94], [-3.8, 4.12, 7.38], [-3.8, 5.37, 9.32], [-1.9, 6.71, 9.42], [-1.9, 8.07, 11.32], [-3.8, 9.42, 11.28], [-3.8, 5.37, 13.2], [-1.9, 6.71, 13.2], [-1.9, 8.06, 15.09], [-3.8, 4.03, 15.09], [-3.8, 5.37, 16.99], [-1.9, 6.71, 16.99], [-1.9, 8.06, 18.89], [-3.8, 9.4, 18.89], [-3.8, 5.38, 20.77], [-1.89, 6.71, 20.78], [-1.9, 8.05, 22.71], [-3.8, 9.38, 22.64], [-3.8, 5.7, 24.17], [-1.94, 6.84, 24.65], [1.9, 3.07, 7.94], [-3.8, 9.49, 7.38], [-3.8, 10.74, 9.32], [-5.7, 6.71, 9.42], [1.9, 2.7, 11.32], [0.0, 4.05, 11.28], [-3.8, 10.74, 13.2], [-5.7, 6.71, 13.2], [1.9, 2.69, 15.09], [-3.8, 9.4, 15.09], [0.0, 0.0, 16.99], [-5.7, 6.71, 16.99], [-5.7, 8.06, 18.89], [0.0, 4.03, 18.89], [-0.0, 0.02, 20.76], [-5.7, 6.73, 20.81], [1.89, 2.68, 22.77], [0.0, 4.05, 22.71], [0.04, 0.32, 24.14], [-5.69, 6.79, 24.7], [-1.9, 3.07, 7.94], [-0.0, 4.12, 7.38], [0.0, 5.37, 9.32], [-1.9, 1.34, 9.42], [-1.9, 2.7, 11.32], [-3.8, 4.05, 11.28], [-0.0, 5.37, 13.2], [1.9, 6.71, 13.2], [-1.9, 2.69, 15.09], [-0.0, 4.03, 15.09], [-0.0, 5.37, 16.99], [1.9, 6.71, 16.99], [-1.9, 2.69, 18.89], [-3.8, 4.03, 18.89], [0.01, 5.37, 20.78], [-1.9, 1.37, 20.82], [-1.88, 2.69, 22.78], [-3.79, 4.01, 22.67], [-0.02, 5.75, 24.25], [-1.85, 1.39, 24.69], [-1.86, 1.69, 48.62], [-4.48, 3.54, 48.43], [-6.3, 6.85, 48.23], [-2.12, 3.89, 47.75], [-0.45, 0.69, 46.68], [-4.09, 3.27, 46.42], [-5.64, 6.37, 46.36], [-0.81, 2.96, 45.87], [-0.28, 0.58, 43.99], [-3.06, 2.52, 43.58], [-4.69, 5.74, 43.55], [-0.65, 2.84, 43.24], [-6.44, 4.95, 42.02], [-2.41, 2.06, 41.7], [-4.04, 5.27, 41.68], [0.78, 1.84, 41.27], [-6.27, 4.82, 39.31], [-1.46, 1.39, 38.91], [-3.09, 4.61, 38.88], [0.95, 1.71, 38.57], [-4.84, 3.82, 37.35], [-0.81, 0.93, 37.03], [-2.44, 4.14, 37.01], [-5.22, 6.08, 36.6], [-4.67, 3.68, 34.64], [0.15, 0.25, 34.24], [-1.49, 3.47, 34.21], [-5.05, 5.95, 33.9], [-3.24, 2.69, 32.68], [-6.8, 5.17, 32.36], [-0.84, 3.01, 32.34], [-3.63, 4.96, 31.96], [-3.1, 2.57, 30.04], [-5.86, 4.55, 29.57], [0.1, 2.3, 29.58], [-3.46, 4.85, 29.24], [-1.77, 1.64, 28.14], [-5.21, 4.07, 27.69], [0.63, 1.97, 27.62], [-2.03, 3.87, 27.29], [0.04, 4.37, 48.62], [-2.58, 6.22, 48.43], [-4.41, 9.53, 48.23], [-0.22, 6.57, 47.75], [1.45, 3.38, 46.68], [-2.19, 5.95, 46.42], [-3.74, 9.06, 46.36], [1.09, 5.64, 45.87], [1.62, 3.26, 43.99], [-1.16, 5.2, 43.58], [-2.79, 8.42, 43.55], [1.25, 5.53, 43.24], [-4.55, 7.64, 42.02], [-0.51, 4.75, 41.7], [-2.14, 7.96, 41.68], [2.68, 4.53, 41.27], [-4.38, 7.5, 39.31], [0.44, 4.07, 38.91], [-1.19, 7.29, 38.88], [2.85, 4.39, 38.57], [-2.95, 6.51, 37.35], [1.09, 3.61, 37.03], [-0.54, 6.83, 37.01], [-3.32, 8.77, 36.6], [-2.78, 6.37, 34.64], [2.04, 2.94, 34.24], [0.41, 6.16, 34.21], [-3.15, 8.63, 33.9], [-1.35, 5.37, 32.68], [-4.9, 7.85, 32.36], [1.06, 5.7, 32.34], [-1.73, 7.66, 31.96], [-1.2, 5.27, 30.07], [-3.97, 7.21, 29.62], [2.14, 4.93, 29.45], [-1.58, 7.54, 29.26], [0.11, 4.32, 28.21], [-3.33, 6.79, 27.72], [2.43, 4.68, 27.42], [-0.17, 6.53, 27.39]], "relaxed_positions_A": [[-1.9, 8.44, 7.94], [-3.8, 4.12, 7.38], [-3.8, 5.37, 9.32], [-1.9, 6.71, 9.42], [-1.9, 8.07, 11.32], [-3.8, 9.42, 11.28], [-3.8, 5.37, 13.2], [-1.9, 6.71, 13.2], [-1.9, 8.06, 15.09], [-3.8, 4.03, 15.09], [-3.8, 5.37, 16.99], [-1.9, 6.71, 16.99], [-1.9, 8.06, 18.89], [-3.8, 9.4, 18.89], [-3.8, 5.38, 20.77], [-1.89, 6.71, 20.78], [-1.91, 8.05, 22.7], [-3.8, 9.38, 22.63], [-3.8, 5.7, 24.17], [-1.95, 6.86, 24.65], [1.9, 3.07, 7.94], [-3.8, 9.49, 7.38], [-3.8, 10.74, 9.32], [-5.7, 6.71, 9.42], [1.9, 2.7, 11.32], [0.0, 4.05, 11.28], [-3.8, 10.74, 13.2], [-5.7, 6.71, 13.2], [1.9, 2.69, 15.09], [-3.8, 9.4, 15.09], [0.0, 0.0, 16.99], [-5.7, 6.71, 16.99], [-5.7, 8.06, 18.89], [0.0, 4.03, 18.89], [-0.01, 0.03, 20.75], [-5.7, 6.73, 20.81], [1.88, 2.69, 22.77], [0.0, 4.06, 22.73], [0.04, 0.31, 24.14], [-5.69, 6.79, 24.7], [-1.9, 3.07, 7.94], [-0.0, 4.12, 7.38], [0.0, 5.37, 9.32], [-1.9, 1.34, 9.42], [-1.9, 2.7, 11.32], [-3.8, 4.05, 11.28], [0.0, 5.37, 13.2], [1.9, 6.71, 13.2], [-1.9, 2.69, 15.09], [0.0, 4.03, 15.09], [0.0, 5.37, 16.99], [1.9, 6.71, 16.99], [-1.9, 2.69, 18.89], [-3.8, 4.03, 18.89], [0.01, 5.37, 20.79], [-1.9, 1.37, 20.82], [-1.87, 2.69, 22.78], [-3.79, 4.01, 22.67], [-0.03, 5.75, 24.31], [-1.84, 1.39, 24.7], [-1.88, 1.69, 48.64], [-4.5, 3.54, 48.44], [-6.32, 6.85, 48.24], [-2.14, 3.89, 47.76], [-0.47, 0.7, 46.69], [-4.11, 3.27, 46.43], [-5.65, 6.38, 46.37], [-0.82, 2.96, 45.88], [-0.3, 0.58, 44.0], [-3.07, 2.52, 43.59], [-4.71, 5.74, 43.57], [-0.67, 2.85, 43.25], [-6.46, 4.96, 42.03], [-2.42, 2.07, 41.71], [-4.06, 5.28, 41.69], [0.76, 1.85, 41.29], [-6.29, 4.82, 39.33], [-1.47, 1.39, 38.92], [-3.11, 4.61, 38.9], [0.93, 1.71, 38.58], [-4.86, 3.83, 37.36], [-0.82, 0.93, 37.04], [-2.46, 4.15, 37.02], [-5.23, 6.09, 36.61], [-4.69, 3.69, 34.66], [0.13, 0.26, 34.25], [-1.5, 3.48, 34.22], [-5.06, 5.95, 33.91], [-3.26, 2.69, 32.69], [-6.82, 5.17, 32.37], [-0.86, 3.02, 32.35], [-3.64, 4.97, 31.95], [-3.1, 2.57, 30.04], [-5.87, 4.55, 29.55], [0.1, 2.3, 29.57], [-3.46, 4.85, 29.25], [-1.76, 1.64, 28.12], [-5.18, 4.06, 27.69], [0.66, 1.95, 27.62], [-2.03, 3.87, 27.27], [0.02, 4.38, 48.64], [-2.6, 6.23, 48.44], [-4.42, 9.54, 48.24], [-0.24, 6.58, 47.76], [1.43, 3.38, 46.69], [-2.21, 5.96, 46.43], [-3.76, 9.06, 46.37], [1.08, 5.65, 45.88], [1.6, 3.27, 44.0], [-1.17, 5.21, 43.59], [-2.81, 8.43, 43.57], [1.23, 5.53, 43.25], [-4.56, 7.64, 42.03], [-0.53, 4.75, 41.71], [-2.16, 7.97, 41.69], [2.66, 4.53, 41.29], [-4.39, 7.51, 39.33], [0.43, 4.08, 38.92], [-1.21, 7.3, 38.9], [2.83, 4.4, 38.58], [-2.96, 6.51, 37.36], [1.07, 3.62, 37.04], [-0.56, 6.83, 37.02], [-3.34, 8.77, 36.61], [-2.79, 6.38, 34.66], [2.03, 2.95, 34.25], [0.39, 6.17, 34.22], [-3.16, 8.64, 33.91], [-1.36, 5.38, 32.69], [-4.92, 7.86, 32.37], [1.04, 5.7, 32.35], [-1.74, 7.66, 31.96], [-1.2, 5.27, 30.08], [-3.98, 7.21, 29.6], [2.15, 4.91, 29.43], [-1.58, 7.54, 29.27], [0.1, 4.31, 28.19], [-3.33, 6.78, 27.72], [2.44, 4.68, 27.4], [-0.17, 6.52, 27.38]], "largest_force_eV_per_A": 0.022}, "run_times": ["structure search with the learned potential PET-MAD and D3 (140 atoms): 187 s on 16 vCPUs (AMD EPYC).", "r²SCAN+rVV10 potentials and edges of a bulk crystal in our DFT code, 2 runs (2 to 8 atoms): 4 s each on 16 vCPUs (AMD EPYC).", "HSE06 band edges of a bulk crystal in our DFT code, 2 runs (2 to 8 atoms): 6 to 9 s each on 16 vCPUs (AMD EPYC, Intel Xeon).", "r²SCAN+rVV10 relaxation of a slab in our DFT code, 3 runs (60 to 140 atoms): 22 to 265 s each on 16 vCPUs (AMD EPYC).", "r²SCAN+rVV10 single point of a slab in our DFT code, 3 runs (60 to 140 atoms): 20 to 136 s each on 16 vCPUs (AMD EPYC, Intel Xeon)."]}